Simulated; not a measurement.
{"series": "Re clusters on bare β-Si₃N₄(0001)", "what_changes": "the number of atoms", "about": "These values are gathered from the members' own records, and the series may have further members that aren't given here. A pair of members is compared in the methods that have both. The methods disagree on it if two put it in opposite orders, each by more than any stated margin, and it's otherwise too close to tell if one is within that margin. Signs are counted likewise. A percentage is null where the mean size is within the margin. Agreement between methods doesn't show that they're right.", "quantities": [{"quantity": "heaped less flat, for the whole cluster (positive if flat is lower), in eV", "methods_and_checks": ["Slab DFT in our DFT code, on the lowest flat and heaped clusters that a search with learned potentials and DFT found. Each semilocal method relaxed those, and any hybrid's or VASP's values are single points. A positive binding is a gain. One that breaks or much stretches a bond of the slab counts as reacted, and is used only where no other was found, or where most clusters react. A cluster is heaped if an atom sits on top of others, or stands over 1.2 Å above one and clearly further from the slab, so an upright one counts. Any other is called flat, and can be tilted, puckered or even three-dimensional. Either may be a saddle. This method missed our own marks against measurements. In r²SCAN+rVV10, dimers' binding on metals had a median error of 47% (0.09 eV; always guessing the measured median gives 34%), too strong in 6 of 14, with the right sign in 10 of 11 changes over 0.1 eV. Lone atoms' binding, nearly all on metals, had a median error of 26% (0.53 eV; always guessing the measured median gives 15%), too strong in 21 of 26, with the right sign in 48 of 62 changes over 0.1 eV. Whether the flat cluster of six is the lower gave the observed wetting in 50 of 59 pairs, and wrongly said 'wets' in 9 and 'does not wet' in 0, while guessing that metals alone are wetted gets 50. No nitride, silica or passivated face was among these. The search can miss a form's lowest cluster, and the slab, its mesh or a sheet's cell can be too small. A search of twice the effort from another seed, on 25 random pairs whose surface mostly stays intact, ended over 0.1 eV lower for 8 of 129 structures and as much higher for 1 (by at most 1.2 eV, or 11% of that one's binding against free atoms). It found 6 forms that the first hadn't, and missed 3. With a denser mesh (and a metal one layer thicker) or a wider sheet, the binding per atom of 12 clusters of four against free atoms moved by at most 0.09 eV (2%). Heaped less flat moved by at most 0.11 eV (10% of its mean size), but for one case whose new search missed the lowest heap, by 2.0 eV."], "members": [{"member": "3 atoms", "note": "Its own record lists doubts.", "r²SCAN+rVV10": 2.07, "PBEsol": 1.68, "rev-vdW-DF2": 1.49}, {"member": "4 atoms", "note": "Its flat form's atoms differ in height by 0.9 Å, so that form isn't a level layer. Its own record lists doubts.", "r²SCAN+rVV10": -0.94, "PBEsol": -1.24, "rev-vdW-DF2": -1.23, "HSE06+D3(BJ)": -0.23}, {"member": "5 atoms", "note": "Its flat form's atoms differ in height by 1.0 Å, so that form isn't a level layer. Its own record lists doubts.", "r²SCAN+rVV10": 0.13, "PBEsol": 0.12, "rev-vdW-DF2": 0.08}, {"member": "6 atoms", "note": "Its own record lists doubts.", "r²SCAN+rVV10": -0.68, "PBEsol": -1.24, "rev-vdW-DF2": -1.2, "HSE06+D3(BJ)": -0.07}], "agreement": {"margin": 0.05, "all methods": {"on_each_member's_sign": {"agree": 4, "disagree": 0}, "on_each_pair's_order": {"agree": 5, "disagree": 0, "too_close_to_tell": 1}}, "PBEsol against r²SCAN+rVV10": {"on_each_member's_sign": {"agree": 4, "disagree": 0}, "on_each_pair's_order": {"agree": 5, "disagree": 0, "too_close_to_tell": 1}, "mean_difference": -0.315, "mean_absolute_difference_as_percent_of_the_mean_size": 33.0, "mean_absolute_difference_in_changes_between_members_as_percent_of_their_mean_size": 17.7}, "rev-vdW-DF2 against r²SCAN+rVV10": {"on_each_member's_sign": {"agree": 4, "disagree": 0}, "on_each_pair's_order": {"agree": 5, "disagree": 0, "too_close_to_tell": 1}, "mean_difference": -0.36, "mean_absolute_difference_as_percent_of_the_mean_size": 37.7, "mean_absolute_difference_in_changes_between_members_as_percent_of_their_mean_size": 18.5}, "HSE06+D3(BJ) against r²SCAN+rVV10": {"on_each_member's_sign": {"agree": 2, "disagree": 0}, "on_each_pair's_order": {"agree": 1, "disagree": 0}, "mean_difference": 0.66, "mean_absolute_difference_as_percent_of_the_mean_size": 81.5, "mean_absolute_difference_in_changes_between_members_as_percent_of_their_mean_size": 38.5}}}, {"quantity": "energy per atom over the bulk metal, in eV", "methods_and_checks": ["Slab DFT in our DFT code, on the lowest flat and heaped clusters that a search with learned potentials and DFT found. Each semilocal method relaxed those, and any hybrid's or VASP's values are single points. A positive binding is a gain. One that breaks or much stretches a bond of the slab counts as reacted, and is used only where no other was found, or where most clusters react. A cluster is heaped if an atom sits on top of others, or stands over 1.2 Å above one and clearly further from the slab, so an upright one counts. Any other is called flat, and can be tilted, puckered or even three-dimensional. Either may be a saddle. This method missed our own marks against measurements. In r²SCAN+rVV10, dimers' binding on metals had a median error of 47% (0.09 eV; always guessing the measured median gives 34%), too strong in 6 of 14, with the right sign in 10 of 11 changes over 0.1 eV. Lone atoms' binding, nearly all on metals, had a median error of 26% (0.53 eV; always guessing the measured median gives 15%), too strong in 21 of 26, with the right sign in 48 of 62 changes over 0.1 eV. Whether the flat cluster of six is the lower gave the observed wetting in 50 of 59 pairs, and wrongly said 'wets' in 9 and 'does not wet' in 0, while guessing that metals alone are wetted gets 50. No nitride, silica or passivated face was among these. The search can miss a form's lowest cluster, and the slab, its mesh or a sheet's cell can be too small. A search of twice the effort from another seed, on 25 random pairs whose surface mostly stays intact, ended over 0.1 eV lower for 8 of 129 structures and as much higher for 1 (by at most 1.2 eV, or 11% of that one's binding against free atoms). It found 6 forms that the first hadn't, and missed 3. With a denser mesh (and a metal one layer thicker) or a wider sheet, the binding per atom of 12 clusters of four against free atoms moved by at most 0.09 eV (2%). Heaped less flat moved by at most 0.11 eV (10% of its mean size), but for one case whose new search missed the lowest heap, by 2.0 eV."], "members": [{"member": "3 atoms", "note": "Its own record lists doubts.", "r²SCAN+rVV10": 1.39, "PBEsol": 1.49, "rev-vdW-DF2": 1.39}, {"member": "4 atoms", "note": "Its flat form's atoms differ in height by 0.9 Å, so that form isn't a level layer. Its own record lists doubts.", "r²SCAN+rVV10": 1.62, "PBEsol": 1.68, "rev-vdW-DF2": 1.55}, {"member": "5 atoms", "note": "Its flat form's atoms differ in height by 1.0 Å, so that form isn't a level layer. Its own record lists doubts.", "r²SCAN+rVV10": 1.81, "PBEsol": 1.88, "rev-vdW-DF2": 1.74}, {"member": "6 atoms", "note": "Its own record lists doubts.", "r²SCAN+rVV10": 1.74, "PBEsol": 1.77, "rev-vdW-DF2": 1.64}], "agreement": {"margin": 0.04, "all methods": {"on_each_member's_sign": {"agree": 4, "disagree": 0}, "on_each_pair's_order": {"agree": 6, "disagree": 0}}, "PBEsol against r²SCAN+rVV10": {"on_each_member's_sign": {"agree": 4, "disagree": 0}, "on_each_pair's_order": {"agree": 6, "disagree": 0}, "mean_difference": 0.065, "mean_absolute_difference_as_percent_of_the_mean_size": 4.0, "mean_absolute_difference_in_changes_between_members_as_percent_of_their_mean_size": 15.9}, "rev-vdW-DF2 against r²SCAN+rVV10": {"on_each_member's_sign": {"agree": 4, "disagree": 0}, "on_each_pair's_order": {"agree": 6, "disagree": 0}, "mean_difference": -0.06, "mean_absolute_difference_as_percent_of_the_mean_size": 3.7, "mean_absolute_difference_in_changes_between_members_as_percent_of_their_mean_size": 21.7}}}, {"quantity": "binding of the last atom, against a lone adatom, in eV", "methods_and_checks": ["Slab DFT in our DFT code, on the lowest flat and heaped clusters that a search with learned potentials and DFT found. Each semilocal method relaxed those, and any hybrid's or VASP's values are single points. A positive binding is a gain. One that breaks or much stretches a bond of the slab counts as reacted, and is used only where no other was found, or where most clusters react. A cluster is heaped if an atom sits on top of others, or stands over 1.2 Å above one and clearly further from the slab, so an upright one counts. Any other is called flat, and can be tilted, puckered or even three-dimensional. Either may be a saddle. This method missed our own marks against measurements. In r²SCAN+rVV10, dimers' binding on metals had a median error of 47% (0.09 eV; always guessing the measured median gives 34%), too strong in 6 of 14, with the right sign in 10 of 11 changes over 0.1 eV. Lone atoms' binding, nearly all on metals, had a median error of 26% (0.53 eV; always guessing the measured median gives 15%), too strong in 21 of 26, with the right sign in 48 of 62 changes over 0.1 eV. Whether the flat cluster of six is the lower gave the observed wetting in 50 of 59 pairs, and wrongly said 'wets' in 9 and 'does not wet' in 0, while guessing that metals alone are wetted gets 50. No nitride, silica or passivated face was among these. The search can miss a form's lowest cluster, and the slab, its mesh or a sheet's cell can be too small. A search of twice the effort from another seed, on 25 random pairs whose surface mostly stays intact, ended over 0.1 eV lower for 8 of 129 structures and as much higher for 1 (by at most 1.2 eV, or 11% of that one's binding against free atoms). It found 6 forms that the first hadn't, and missed 3. With a denser mesh (and a metal one layer thicker) or a wider sheet, the binding per atom of 12 clusters of four against free atoms moved by at most 0.09 eV (2%). Heaped less flat moved by at most 0.11 eV (10% of its mean size), but for one case whose new search missed the lowest heap, by 2.0 eV."], "members": [{"member": "4 atoms", "note": "Its flat form's atoms differ in height by 0.9 Å, so that form isn't a level layer. Its own record lists doubts.", "r²SCAN+rVV10": -0.11, "PBEsol": 0.19, "rev-vdW-DF2": 0.38}, {"member": "5 atoms", "note": "Its flat form's atoms differ in height by 1.0 Å, so that form isn't a level layer. Its own record lists doubts.", "r²SCAN+rVV10": -0.35, "PBEsol": -0.21, "rev-vdW-DF2": -0.13}, {"member": "6 atoms", "note": "Its own record lists doubts.", "r²SCAN+rVV10": 0.79, "PBEsol": 1.2, "rev-vdW-DF2": 1.25}], "agreement": {"margin": 0.05, "all methods": {"on_each_member's_sign": {"agree": 2, "disagree": 1}, "on_each_pair's_order": {"agree": 3, "disagree": 0}}, "PBEsol against r²SCAN+rVV10": {"on_each_member's_sign": {"agree": 2, "disagree": 1}, "on_each_pair's_order": {"agree": 3, "disagree": 0}, "mean_difference": 0.283, "mean_absolute_difference_as_percent_of_the_mean_size": 68.0, "mean_absolute_difference_in_changes_between_members_as_percent_of_their_mean_size": 23.7}, "rev-vdW-DF2 against r²SCAN+rVV10": {"on_each_member's_sign": {"agree": 2, "disagree": 1}, "on_each_pair's_order": {"agree": 3, "disagree": 0}, "mean_difference": 0.39, "mean_absolute_difference_as_percent_of_the_mean_size": 93.6, "mean_absolute_difference_in_changes_between_members_as_percent_of_their_mean_size": 23.7}}}]}